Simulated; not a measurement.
{"formula": "Ti2Cu2Al", "space_group": "P4_2/mnm", "property": "a calculation that gave no result", "of": {"calculation": "magnetocrystalline anisotropy", "settings": {"functional": "r2SCAN", "self-consistent": false}}, "method": {"name": "magnetocrystalline anisotropy, for the crystal as relaxed in r²SCAN", "program": "dft"}, "notes": ["The remaining notes are on the crystal's structure and ground state.", "r²SCAN can give a metal moments that are too large, or that the real one lacks, and can choose the wrong order."], "structure": {"cell": {"a": 6.735, "c": 6.393}, "sites": [["Ti", "4f", 0.1465, 0.1465, 0], ["Ti", "4g", 0.3047, 0.6953, 0], ["Cu", "8j", 0.3722, 0.3722, 0.2016], ["Al", "4d", 0, 0.5, 0.25]], "relaxed_in": "r²SCAN", "starting_structure": "a guess, made by putting other elements into a known structure and scaling its cell"}, "ground_state": {"method": "r²SCAN", "program": "dft", "energy_above_hull_meV_per_atom": 31, "magnetic_order": "ferromagnetic"}, "notes_on_the_results": {"notes": ["The anisotropy is not settled, since the spins' response to spin–orbit coupling could not be solved."]}, "run_times": {"this_calculation": ["r²SCAN single point with force-theorem magnetic anisotropy, stopped by an error (20 atoms, 128 k-points, spin-polarised): 85 s on 16 vCPUs (Intel Xeon)."]}}